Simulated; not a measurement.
{"formula": "Y2HfSe5", "space_group": "Pnma", "property": "Bader charges", "method": {"name": "r²SCAN, with Bader's analysis of the density", "program": "our DFT code", "known_error": "In our tests on over 100 crystals, our DFT code's and VASP's mean charges of an element differed by 0.01 e in the median, and by about 0.3 e at most, in perchlorates, where our DFT code's match a calculation with all the electrons."}, "notes": ["Sites are numbered by element in the order of the structure's list, and are given only where an element's atoms differ by 0.05 e or more.", "A Bader charge is not an oxidation state: in a salt it's usually smaller, and in an alloy it also counts how the atoms share the space.", "Our own script averages the atoms' charges, and gives any maximum of the density on a bond between two like atoms of a non-metal or metalloid to those atoms.", "The values leave out spin–orbit coupling.", "The remaining notes are on the crystal's structure and ground state.", "The gap in r²SCAN is typically 20 to 30% too narrow, by our tests.", "With spin–orbit coupling a gap in r²SCAN is usually too narrow, so it needn't be nearer the real one than the gap without."], "caution": "The crystal's structure or ground state is in some doubt; see the notes after the results.", "values": {"mean_charges_e": {"Y": 1.96, "Hf": 2.09, "Se": -1.2}, "charges_of_unlike_sites_e": {"Se1": -1.26, "Se2": -1.26, "Se3": -1.23, "Se4": -1.14}, "mean_basin_volumes_Å3": {"Y": 15.2, "Hf": 13.2, "Se": 28.5}}, "structure": {"cell": {"a": 12.139, "b": 8.064, "c": 7.615}, "sites": [["Y", "8d", 0.1798, 0.0042, 0.0203], ["Hf", "4c", 0.4955, 0.25, 0.0767], ["Se", "4c", 0.2071, 0.25, 0.3097], ["Se", "4c", 0.3211, 0.25, 0.8304], ["Se", "4c", 0.4965, 0.25, 0.4474], ["Se", "8d", 0.0945, 0.0363, 0.66]], "relaxed_in": "r²SCAN", "starting_structure": "a guess, made by putting other elements into another crystal's structure, and relaxing or resizing it with learned potentials"}, "ground_state": {"method": "r²SCAN", "program": "our DFT code", "energy_above_hull_meV_per_atom": 58, "magnetic_order": "none"}, "notes_on_the_results": {"notes": ["The remaining notes are on the crystal's structure and ground state.", "The ground state's band edges weren't searched for again with spin–orbit coupling, so its gap with that may be too wide."]}, "run_times": {"this_property": ["Our DFT code, r²SCAN single point with Bader charges (32 atoms, 75 k-points): 65 s on 16 vCPUs (Intel Xeon)."]}}